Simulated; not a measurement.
{"series": "Competing phases: perovskite CaTiO₃ with n times 1 Pb for Ca, with its cations in a quasi-random order, stress-free", "what_changes": "the share", "about": "These values are gathered from the members' own records, and the series may have further members that aren't given here. A pair of members is compared in the methods that have both. The methods disagree on it if two put it in opposite orders, each by more than any stated margin, and it's otherwise too close to tell if one is within that margin. Signs are counted likewise. A percentage is null where the mean size is within the margin. Agreement between methods doesn't show that they're right.", "quantities": [{"quantity": "its energy over the compounds into which it could split, in meV per formula unit", "methods_and_checks": ["DFT in VASP at 0 K, in small ordered cells, from structures that the learned potential PET-MAD proposed. Each functional has its own relaxations, but for HSE06, which is on the r²SCAN+rVV10 structures. For such cells it has no check against measurements. A doped cell is one arrangement in one shape of cell, either of which can decide the sign of a change."], "members": [{"member": "n = 1 in 8 formula units, Ca₇PbTi₈O₂₄", "r²SCAN+rVV10": 53.0, "PBEsol": 47.8, "LDA": 50.2, "HSE06": 54.2}, {"member": "n = 2 in 8 formula units, Ca₆Pb₂Ti₈O₂₄", "note": "As the cell repeats, its added Pb atoms form endless rows of sites under 4 Å apart. "}, {"member": "n = 4 in 8 formula units, Ca₄Pb₄Ti₈O₂₄", "note": "As the cell repeats, its added Pb atoms form an endless network of sites under 4 Å apart. The functionals end in different forms of the perovskite cell, whose framework's bonds number 48 in r²SCAN+rVV10, 40 in PBEsol and 48 in the LDA. "}, {"member": "n = 6 in 8 formula units, Ca₂Pb₆Ti₈O₂₄", "note": "As the cell repeats, its remaining Ca atoms form endless rows of sites under 4 Å apart. The functionals end in different forms of the perovskite cell, whose framework's bonds number 40 in r²SCAN+rVV10, 40 in PBEsol and 48 in the LDA.", "r²SCAN+rVV10": 66.0, "PBEsol": 53.6, "LDA": 76.9, "HSE06": 31.1}]}]}